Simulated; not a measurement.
{"formula": "ZrW2O8", "space_group": "Pmn2_1", "property": "Raman spectrum", "method": {"name": "harmonic modes at Γ, from force constants, Born charges and Raman tensors by perturbation theory in r²SCAN, with Placzek's formula for a powder's areas at 532 nm and 300 K, off resonance", "program": "The DFT code, with our own scripts for the modes, their symmetries and their areas", "known_error": "In our tests on 40 insulators, half of 110 measured Raman lines were met within 1.4%, and nine in ten within 7%; the line of largest area was the one that is measured strongest in 8 of 10 crystals (whose spectra we took from memory), and no efficiency was set against a measured one."}, "notes": ["Strongest means of largest area. Widths aren't calculated, and a narrow line may stand taller.", "Only a few kinds of bond are examined in naming a mode's motion, so it may also stretch others.", "Polar modes are given at their transverse frequencies, with only the Raman area that is scattered within about 15 cm⁻¹ of those. Their longitudinal and oblique waves scatter at other frequencies, and are left out of the lines, the total and the shares.", "Stability away from Γ wasn't calculated.", "The values leave out spin–orbit coupling.", "The remaining notes are on the crystal's structure and ground state.", "In a wide-gap oxide of Ti, V, Nb, Ta, Mo or W, the gap in r²SCAN is typically 0 to 15% below the measured edge of absorption, by our tests."], "caution": "Some of these results are doubtful; see the notes after them.", "values": {"lines_allowed_by_symmetry": 63, "strongest_line_cm-1": 792, "strongest_line_percent_of_area": 15, "strongest_line_efficiency_1e-9_per_cm_per_sr": 130, "total_efficiency_1e-9_per_cm_per_sr": 850, "lines": [{"frequency_cm-1": 22, "symmetry": "A2", "area_percent_of_strongest": null, "kinetic_energy_and_motion": "W 59%, O 33%; shifts WO₄ groups"}, {"frequency_cm-1": 48, "symmetry": "B1", "area_percent_of_strongest": null, "kinetic_energy_and_motion": "O 67%, W 33%"}, {"frequency_cm-1": 57, "symmetry": "A2", "area_percent_of_strongest": 3, "kinetic_energy_and_motion": "O 48%, W 46%; shifts WO₄ groups"}, {"frequency_cm-1": 60, "symmetry": "A1", "area_percent_of_strongest": 3, "kinetic_energy_and_motion": "W 68%, O 19%; shifts WO₄ groups"}, {"frequency_cm-1": 72, "symmetry": "B2", "area_percent_of_strongest": 8, "kinetic_energy_and_motion": "W 68%, O 30%; shifts WO₄ groups"}, {"frequency_cm-1": 73, "symmetry": "B2", "area_percent_of_strongest": 8, "kinetic_energy_and_motion": "O 46%, W 42%"}, {"frequency_cm-1": 76, "symmetry": "A1", "area_percent_of_strongest": 49, "kinetic_energy_and_motion": "W 62%, O 34%; shifts WO₄ groups"}, {"frequency_cm-1": 77, "symmetry": "B1", "area_percent_of_strongest": 16, "kinetic_energy_and_motion": "O 78%, W 21%; turns WO₄ groups"}, {"frequency_cm-1": 95, "symmetry": "A1", "area_percent_of_strongest": 14, "kinetic_energy_and_motion": "O 50%, W 50%; shifts WO₄ groups"}, {"frequency_cm-1": 98, "symmetry": "A2", "area_percent_of_strongest": "<1", "kinetic_energy_and_motion": "O 94%; turns WO₄ groups"}, {"frequency_cm-1": 104, "symmetry": "B2", "area_percent_of_strongest": 12, "kinetic_energy_and_motion": "W 73%, O 27%; shifts WO₄ groups"}, {"frequency_cm-1": 115, "symmetry": "B1", "area_percent_of_strongest": "<1", "kinetic_energy_and_motion": "O 98%; turns WO₄ groups"}, {"frequency_cm-1": 139, "symmetry": "B2", "area_percent_of_strongest": "<1", "kinetic_energy_and_motion": "O 86%; turns WO₄ groups"}, {"frequency_cm-1": 145, "symmetry": "B1", "area_percent_of_strongest": 2, "kinetic_energy_and_motion": "O 92%; turns WO₄ groups"}, {"frequency_cm-1": 161, "symmetry": "A1", "area_percent_of_strongest": 14, "kinetic_energy_and_motion": "O 80%; turns WO₄ groups"}, {"frequency_cm-1": 164, "symmetry": "A2", "area_percent_of_strongest": 11, "kinetic_energy_and_motion": "O 93%; turns WO₄ groups"}, {"frequency_cm-1": 179, "symmetry": "A2", "area_percent_of_strongest": 4, "kinetic_energy_and_motion": "O 89%; turns WO₄ groups"}, {"frequency_cm-1": 186, "symmetry": "A1", "area_percent_of_strongest": 4, "kinetic_energy_and_motion": "W 37%, O 33%, Zr 30%"}, {"frequency_cm-1": 187, "symmetry": "A2", "area_percent_of_strongest": 4, "kinetic_energy_and_motion": "O 72%, W 17%; turns WO₄ groups"}, {"frequency_cm-1": 200, "symmetry": "B1", "area_percent_of_strongest": 1, "kinetic_energy_and_motion": "O 65%, Zr 22%"}, {"frequency_cm-1": 201, "symmetry": "B2", "area_percent_of_strongest": "<1", "kinetic_energy_and_motion": "Zr 39%, W 35%, O 26%"}, {"frequency_cm-1": 218, "symmetry": "B2", "area_percent_of_strongest": "<1", "kinetic_energy_and_motion": "Zr 61%, O 36%"}, {"frequency_cm-1": 224, "symmetry": "A2", "area_percent_of_strongest": 8, "kinetic_energy_and_motion": "Zr 51%, O 46%"}, {"frequency_cm-1": 228, "symmetry": "A1", "area_percent_of_strongest": 4, "kinetic_energy_and_motion": "Zr 62%, O 31%"}, {"frequency_cm-1": 246, "symmetry": "B1", "area_percent_of_strongest": "<1", "kinetic_energy_and_motion": "O 53%, Zr 44%"}, {"frequency_cm-1": 270, "symmetry": "A1", "area_percent_of_strongest": 4, "kinetic_energy_and_motion": "O 78%, Zr 18%; bends WO₄ groups"}, {"frequency_cm-1": 277, "symmetry": "A2", "area_percent_of_strongest": 1, "kinetic_energy_and_motion": "O 87%; bends WO₄ groups"}, {"frequency_cm-1": 285, "symmetry": "B2", "area_percent_of_strongest": "<1", "kinetic_energy_and_motion": "O 51%, Zr 27%, W 22%"}, {"frequency_cm-1": 287, "symmetry": "A1", "area_percent_of_strongest": 3, "kinetic_energy_and_motion": "O 63%, W 19%, Zr 18%"}, {"frequency_cm-1": 289, "symmetry": "B1", "area_percent_of_strongest": "<1", "kinetic_energy_and_motion": "O 81%, W 19%; bends WO₄ groups"}, {"frequency_cm-1": 293, "symmetry": "B2", "area_percent_of_strongest": 3, "kinetic_energy_and_motion": "O 77%, W 16%; bends WO₄ groups"}, {"frequency_cm-1": 299, "symmetry": "A2", "area_percent_of_strongest": 5, "kinetic_energy_and_motion": "O 85%; bends WO₄ groups"}, {"frequency_cm-1": 307, "symmetry": "B1", "area_percent_of_strongest": 1, "kinetic_energy_and_motion": "O 80%, W 17%; bends WO₄ groups"}, {"frequency_cm-1": 309, "symmetry": "A1", "area_percent_of_strongest": 9, "kinetic_energy_and_motion": "O 79%, W 17%; bends WO₄ groups"}, {"frequency_cm-1": 316, "symmetry": "B2", "area_percent_of_strongest": 5, "kinetic_energy_and_motion": "O 83%; bends WO₄ groups"}, {"frequency_cm-1": 322, "symmetry": "B2", "area_percent_of_strongest": 5, "kinetic_energy_and_motion": "O 86%; bends WO₄ groups"}, {"frequency_cm-1": 322, "symmetry": "A1", "area_percent_of_strongest": 5, "kinetic_energy_and_motion": "O 84%; bends WO₄ groups"}, {"frequency_cm-1": 337, "symmetry": "A1", "area_percent_of_strongest": 10, "kinetic_energy_and_motion": "O 87%; bends WO₄ groups"}, {"frequency_cm-1": 337, "symmetry": "B1", "area_percent_of_strongest": 10, "kinetic_energy_and_motion": "O 90%; bends WO₄ groups"}, {"frequency_cm-1": 337, "symmetry": "A2", "area_percent_of_strongest": 17, "kinetic_energy_and_motion": "O 80%; bends WO₄ groups"}, {"frequency_cm-1": 346, "symmetry": "B2", "area_percent_of_strongest": 5, "kinetic_energy_and_motion": "O 94%; bends WO₄ groups"}, {"frequency_cm-1": 379, "symmetry": "B2", "area_percent_of_strongest": 3, "kinetic_energy_and_motion": "O 89%; bends WO₄ groups"}, {"frequency_cm-1": 381, "symmetry": "A1", "area_percent_of_strongest": 9, "kinetic_energy_and_motion": "O 88%; bends WO₄ groups"}, {"frequency_cm-1": 390, "symmetry": "A2", "area_percent_of_strongest": 11, "kinetic_energy_and_motion": "O 94%; bends WO₄ groups"}, {"frequency_cm-1": 397, "symmetry": "B1", "area_percent_of_strongest": 1, "kinetic_energy_and_motion": "O 95%; bends WO₄ groups"}, {"frequency_cm-1": 400, "symmetry": "B2", "area_percent_of_strongest": 2, "kinetic_energy_and_motion": "O 88%; bends WO₄ groups"}, {"frequency_cm-1": 400, "symmetry": "A1", "area_percent_of_strongest": 5, "kinetic_energy_and_motion": "O 95%; bends WO₄ groups"}, {"frequency_cm-1": 727, "symmetry": "A1", "area_percent_of_strongest": 19, "kinetic_energy_and_motion": "O 90%; stretches W–O antisymmetrically"}, {"frequency_cm-1": 730, "symmetry": "B1", "area_percent_of_strongest": 9, "kinetic_energy_and_motion": "O 89%; stretches W–O antisymmetrically"}, {"frequency_cm-1": 736, "symmetry": "A2", "area_percent_of_strongest": 18, "kinetic_energy_and_motion": "O 89%; stretches W–O antisymmetrically"}, {"frequency_cm-1": 753, "symmetry": "B2", "area_percent_of_strongest": 5, "kinetic_energy_and_motion": "O 89%; stretches W–O antisymmetrically"}, {"frequency_cm-1": 792, "symmetry": "A2", "area_percent_of_strongest": 100, "kinetic_energy_and_motion": "O 90%; stretches W–O antisymmetrically"}, {"frequency_cm-1": 795, "symmetry": "B1", "area_percent_of_strongest": 17, "kinetic_energy_and_motion": "O 90%; stretches W–O antisymmetrically"}, {"frequency_cm-1": 799, "symmetry": "A1", "area_percent_of_strongest": 37, "kinetic_energy_and_motion": "O 89%; stretches W–O antisymmetrically"}, {"frequency_cm-1": 860, "symmetry": "A1", "area_percent_of_strongest": 9, "kinetic_energy_and_motion": "O 92%; stretches W–O"}, {"frequency_cm-1": 871, "symmetry": "B2", "area_percent_of_strongest": 6, "kinetic_energy_and_motion": "O 91%; stretches W–O"}, {"frequency_cm-1": 902, "symmetry": "B2", "area_percent_of_strongest": 26, "kinetic_energy_and_motion": "O 92%; stretches W–O antisymmetrically"}, {"frequency_cm-1": 935, "symmetry": "A1", "area_percent_of_strongest": 49, "kinetic_energy_and_motion": "O 92%; stretches W–O antisymmetrically"}, {"frequency_cm-1": 999, "symmetry": "B2", "area_percent_of_strongest": 2, "kinetic_energy_and_motion": "O 93%; stretches W–O antisymmetrically"}, {"frequency_cm-1": 1019, "symmetry": "B2", "area_percent_of_strongest": "<1", "kinetic_energy_and_motion": "O 97%; stretches W–O"}, {"frequency_cm-1": 1027, "symmetry": "A1", "area_percent_of_strongest": 29, "kinetic_energy_and_motion": "O 97%; stretches W–O"}, {"frequency_cm-1": 1031, "symmetry": "B2", "area_percent_of_strongest": "<1", "kinetic_energy_and_motion": "O 98%; stretches W–O"}, {"frequency_cm-1": 1037, "symmetry": "A1", "area_percent_of_strongest": 72, "kinetic_energy_and_motion": "O 99%; stretches W–O symmetrically"}], "optical_modes_by_where_symmetry_allows_them": {"Raman": "13A2", "Raman and infrared": "19A1 + 12B1 + 19B2"}, "mean_electronic_permittivity": 3.31}, "structure": {"cell": {"a": 5.931, "b": 7.301, "c": 9.2}, "sites": [["Zr", "2a", 0, 0.2382, 0], ["W", "2a", 0, 0.0837, 0.4043], ["W", "2a", 0, 0.5363, 0.67], ["O", "2a", 0, 0.1288, 0.2139], ["O", "2a", 0, 0.2867, 0.5027], ["O", "2a", 0, 0.3404, 0.7933], ["O", "2a", 0, 0.7151, 0.7906], ["O", "4b", 0.2433, 0.4191, 0.0697], ["O", "4b", 0.2427, 0.9506, 0.4508]], "relaxed_in": "r²SCAN", "starting_structure": "a guess, made by putting other elements into another crystal's structure, and relaxing or resizing it with learned potentials"}, "ground_state": {"method": "r²SCAN", "program": "dft", "energy_above_hull_meV_per_atom": 46, "magnetic_order": "none"}, "notes_on_the_results": {"notes": ["Its lines under 50 cm⁻¹ aren't counted among the strongest, in the shares or in the efficiencies. They lie close to the laser's own line, and their areas go nearly as the inverse square of an unsure frequency. As calculated, and in percent of the strongest line above 50 cm⁻¹, those areas are 170 at 22 and under 1 at 48 cm⁻¹.", "The line at 1037 cm⁻¹ is 72% as strong as the strongest, so the calculation's error could make them change places.", "In the vibration at 792 cm⁻¹, with the largest move of an atom taken as 0.1 Å, the first-order changes of length include −0.11 to +0.11 Å for W–O (1.71 to 1.83 Å long, and changing most at 1.79) and −0.10 to +0.10 Å for Zr–O (2.04 to 2.12 Å long, and changing most at 2.11).", "For the three strongest lines above 50 cm⁻¹, the sites with at least 15% of the kinetic energy are: O6 (86%) in the A2 line at 792 cm⁻¹; O6 (42%), O2 (30%) and O1 (22%) in the A1 line at 1037 cm⁻¹; O4 (52%) and O2 (26%) in the A1 line at 935 cm⁻¹. An element's sites are numbered in the structure's order."]}, "run_times": {"this_property": ["r²SCAN DFPT Γ-point phonons, permittivity and Born charges with their ground state (22 atoms, 24 k-points, further k-points of its own for the field's response): 2.2 min on 16 vCPUs (Intel Xeon).", "r²SCAN DFPT Raman tensors and χ⁽²⁾ with their ground state (22 atoms, 18 k-points, further k-points of its own for the field's response): 1.8 min on 16 vCPUs (AMD EPYC).", "Together these used 64 vCPU-minutes."]}}